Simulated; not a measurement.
{"formula": "Rb2NaNbS4", "space_group": "P-1", "property": "band gap", "method": {"name": "HSE06, without phonons or spin–orbit coupling, but for the values that name the coupling", "program": "dft", "known_error": "In our tests on 150 semiconductors to which it gave 1 to 4 eV, HSE06 missed the measured gap by 0.3 eV on average, and was up to about 1 eV too narrow in ionic ones."}, "notes": ["Coordinates of k are in the reciprocal axes of the conventional cell."], "values": {"band_gap_eV": 3.12, "gap_type": "indirect", "valence_top_at": "zone-boundary point k = (0.5, 0, −0.5)", "conduction_bottom_at": "zone-boundary point k = (0.5, −0.5, 0)", "least_direct_gap_eV": 3.34, "least_direct_gap_at": "zone-boundary point k = (0, 0.5, −0.5)", "band_gap_with_spin_orbit_eV": 3.12}, "structure": {"cell": {"a": 7.058, "b": 7.09, "c": 9.474, "alpha": 92.29, "beta": 93.86, "gamma": 95.78}, "sites": [["Rb", "2i", 0.2037, 0.1332, 0.1526], ["Rb", "2i", 0.2676, 0.7063, 0.5027], ["Na", "2i", 0.272, 0.6215, 0.9716], ["Nb", "2i", 0.2608, 0.2294, 0.7329], ["S", "2i", 0.0004, 0.3343, 0.8299], ["S", "2i", 0.2157, 0.1997, 0.4947], ["S", "2i", 0.3143, 0.9468, 0.8261], ["S", "2i", 0.4884, 0.5449, 0.2136]], "relaxed_in": "r²SCAN+rVV10", "starting_structure": "a guess, made by putting other elements into another crystal's structure, and relaxing or resizing it with learned potentials"}, "ground_state": {"method": "r²SCAN+rVV10", "program": "dft", "energy_above_hull_meV_per_atom": 0, "band_gap_eV": 2.49, "magnetic_order": "none"}, "notes_on_the_results": {"notes": ["Spin–orbit coupling doesn't change the gap in r²SCAN on this structure, and so is taken not to change HSE06's."]}, "run_times": {"this_property": ["HSE06 single point with band energies (16 atoms, 24 k-points, bands at 5 k-points): 13 s on 32 vCPUs (AMD EPYC).", "r²SCAN single point (16 atoms, 24 k-points): 19 s on 4 vCPUs (Intel Xeon).", "r²SCAN single point (16 atoms, 90 k-points): 11 s on 16 vCPUs (AMD EPYC).", "r²SCAN single point with band energies, 3 runs (16 atoms, 24 k-points): from 8 s (bands at 15 k-points) to 18 s (bands at 52 k-points) on 16 vCPUs (AMD EPYC), summing to 37 s.", "r²SCAN+SOC single point with band energies (16 atoms, 24 k-points, with a search for the band edges over many further k-points): 22 s on 16 vCPUs (AMD EPYC).", "Together these used 27 vCPU-minutes.", "Of these, the runs added for a study of the band edges with spin–orbit coupling (methods run: r²SCAN, r²SCAN+SOC) used 20 vCPU-minutes.", "A calculation may also rest on runs that weren't added for it."]}}